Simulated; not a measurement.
{"formula": "K2Cu(SeO3)2", "space_group": "C2/m", "property": "effective masses", "method": {"name": "r²SCAN without spin–orbit coupling or phonons, as the bare bands' conductivity masses, averaged over each edge's carriers at 300 K", "program": "The DFT code and BoltzTraP2 26.3.1"}, "notes": ["A carrier's mass is the harmonic mean over directions.", "The distance to the next band is the least at one k-point, among the states within 0.1 eV of the edge.", "The masses are averaged over magnetic domains.", "The moments are held in their order, which a real crystal may have lost at 300 K. Another order, even of nearly the same energy, can halve or double a heavy mass.", "Values are capped at 50 mₑ. A heavier mass is only rough, and the interpolation's noise can make it far too light.", "The remaining notes are on the crystal's structure and ground state.", "r²SCAN can choose the wrong magnetic order, or give one to a crystal that really has none."], "caution": "Some of these results are doubtful; see the notes after them.", "values": {"electron_mass_mₑ": 9.8, "electron_masses_by_direction_mₑ": {"along b": 3.4, "at 3° from a": "over 50", "at 3° from the normal to the ab plane": "over 50"}, "electron_density_of_states_mass_mₑ": 14, "effective_density_of_conduction_states_at_300_K_per_cm3": 1.4e+21, "distance_to_the_next_conduction_band_of_its_spin_eV": 2.39, "hole_mass_mₑ": 5.5, "hole_masses_by_direction_mₑ": {"at 6° from a": 3.0, "along b": 6.6, "at 6° from the normal to the ab plane": 16}, "hole_density_of_states_mass_mₑ": 7.2, "effective_density_of_valence_states_at_300_K_per_cm3": 4.8e+20, "distance_to_the_next_valence_band_of_its_spin_eV": 0.1}, "structure": {"cell": {"a": 10.027, "b": 5.349, "c": 6.844, "beta": 114.72}, "sites": [["K", "4i", 0.1849, 0, 0.5799], ["Cu", "2a", 0, 0, 0], ["Se", "4i", 0.3772, 0, 0.1138], ["O", "4i", 0.2877, 0, 0.2717], ["O", "8j", -0.0049, 0.2501, 0.2092]], "relaxed_in": "r²SCAN", "starting_structure": "a guess, made by putting other elements into another crystal's structure, and relaxing or resizing it with learned potentials"}, "ground_state": {"method": "r²SCAN", "program": "dft", "energy_above_hull_meV_per_atom": 0, "magnetic_order": "antiferromagnetic"}, "notes_on_the_results": {"notes": ["Electrons: 3.37 mₑ along b, 100 at 3° from a and 820 at 3° from the normal to the ab plane, with a harmonic mean of 9.75. Their density-of-states mass, with all bands and valleys, is 14.3 mₑ. At the edge's own wavevector, the next band of its spin lies 2.72 eV higher. Among the states within 0.1 eV of the edge, that vertical distance falls to about 2.39 eV.", "The gap of these bands, 1.78 eV, is well under HSE06's, 4.04, but HSE06 can overstate the gaps of such compounds, so either may be the nearer.", "The magnetic cell is twice as large as the crystal's primitive cell. That folds the bands, so the next band can be the same one, brought from another wavevector.", "The remaining notes are on the crystal's structure and ground state.", "Without a U, the gap in r²SCAN of a compound with moments on an open d shell can be several times too narrow."], "on_the_method": {"known_error": "We have no test on magnets or on bands as narrow as its electrons' and holes', whose masses depend strongly on the functional, and whose real carriers often hop as small polarons."}}, "run_times": {"this_property": ["r²SCAN single point with band energies, 5 runs (22 atoms, 120 k-points, spin-polarised): from 15 s (bands at 1 k-point) to 3.6 min (bands at 320 k-points) on 16 vCPUs, summing to 8.7 min.", "BoltzTraP2, band interpolation and Boltzmann transport (22 atoms, 8 bands, 352 irreducible k-points): 3 s on 4 vCPUs (AMD EPYC).", "Together these used 2.3 vCPU-hours."]}}